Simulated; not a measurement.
{"material": "Pbca HfO₂(010) on R-3 MgTiO₃(01-12)", "family": "junctions of semiconductors and insulators", "design": {"substrate": "MgTiO3", "film": "HfO2 Pbca", "fit": 1}, "method": "One abrupt interface between two stoichiometric slabs in vacuum, at 0 K, with the film strained to the substrate. Indices are on the axes of each space group's standard setting. Each crystal was relaxed beforehand in r²SCAN+rVV10 in VASP. The learned potential PET-MAD ranked its faces and endings, and with D3 chose the arrangement, and but for magnetic metals and some other magnets set the film's thinning and inner displacements and each slab's far face, which DFT holds as they are. r²SCAN+rVV10 in our DFT code (PAW, 480 eV, dipole correction) relaxed up to 6 Å on each side of the interface, and the same atoms of each slab alone, for up to three pairs of endings. The values are those of the pair with the highest work of separation less the cost of its two cuts, which is the potential's less what the bare slabs gain in DFT. Band edges are those of the unstrained bulk crystals in HSE06, plus any spin–orbit shift from r²SCAN in VASP, lined up by the atoms' potentials in each slab's middle, and followed to the interface along any field there.", "check_against_measurements": {"summary": "The valence offsets were compared with published measurements on 103 pairs, whatever face was measured, and the conduction offsets on 40, many of them derived from measured gaps. They were 0.91 and 0.93 eV off (root mean square). Half of the valence offsets were within 0.38 eV, but 19 missed by over 1 eV, and the worst by 3.9 eV. Sorted afterwards, those with a face that is said to be made neutral by a partly filled plane, or with a warning of a field, did no better than predicting no change, and those with a gap of over 6 eV were about 1.2 eV off. The work and the dipole are unchecked. About a fifth of the library was added after this comparison: most of its magnets, ordered alloys and semimetals, every crystal of over 24 atoms, and those with Pr, Nd or a noble gas.", "properties": {"valence offset": {"bar": "missed, with a mean error in a change of 0.92 eV, against a bar of 0.35 and 1.76 for predicting no change", "least_change_taken_as_resolved": "0.95 eV"}, "conduction offset": {"bar": "missed, with a mean error in a change of 0.70 eV, against a bar of 0.35 and 1.42 for predicting no change", "least_change_taken_as_resolved": "0.95 eV"}}}, "known_limit": "Our DFT code often warns that a k-mesh, which is shifted off Γ, lacks the crystal's symmetry. For 107 bulk crystals with that warning, the HSE06 gaps were within 0.1 eV of VASP's. Its effect on the slabs is untested.", "warnings": ["Nothing tests how far the two crystals would react in time, or whether this interface could be grown. Other faces, endings or oxygen contents can give very different values."], "substrate": {"formula": "MgTiO3", "space_group": "R-3", "lattice_lengths_A": [5.045, 5.045, 13.805], "face": "(01-12)", "cells_in_the_ending": 1, "outer_planes_before_relaxing": "O₂, MgTi at 0.4 Å, O₂ at 1.2 Å, MgTiO at 2.1 Å", "on_the_relaxed_bare_face": "each element's outermost atom lies at a depth of 0.0 Å for O, 0.4 Å for Mg and 0.5 Å for Ti", "hse06_gap_eV": 5.27, "r2scan_rvv10_gap_without_spin_orbit_coupling_eV": 4.02, "spin_orbit_coupling_included": false, "bare_ionisation_energy_eV": 7.64, "bare_electron_affinity_eV": 2.37}, "film": {"formula": "HfO2", "space_group": "Pbca", "lattice_lengths_A": [5.037, 9.968, 5.214], "face": "(010)", "cells_in_the_ending": 1, "outer_planes_before_relaxing": "O₂, Hf₂ at 0.9 Å, O₂ at 1.8 Å, O₂ at 2.3 Å", "on_the_relaxed_bare_face": "each element's outermost atom lies at a depth of 0.0 Å for O and 1.0 Å for Hf", "note": "The lattice lengths are the unstrained crystal's, and the bare levels the strained film's.", "hse06_gap_eV": 6.01, "r2scan_rvv10_gap_without_spin_orbit_coupling_eV": 4.88, "spin_orbit_coupling_included": true, "bare_ionisation_energy_eV": 8.66, "bare_electron_affinity_eV": 2.65}, "fit": "1 cell of HfO₂(010) on 1 of MgTiO₃(01-12), with [100] along [2-1-10], in 27.5 Å² and 98 atoms; the film is strained by +4.5% and +0.1% in the plane and −2.1% along its normal", "values": {"valence_offset_eV": 0.64, "conduction_offset_eV": 1.39, "work_of_separation_J_per_m2": 2.83, "shortest_distance_across_A": 1.79, "interface_dipole_eV": 1.67, "alignment": "staggered (type II), with the lower conduction edge in MgTiO₃ and the higher valence edge in HfO₂"}, "standard_errors": {}, "definitions": {"valence_offset_eV": "The film's valence edge less the substrate's.", "conduction_offset_eV": "The film's conduction edge less the substrate's.", "work_of_separation_J_per_m2": "The energy to part the interface into two relaxed slabs, with the film still strained.", "shortest_distance_across_A": "The shortest distance between an atom of the substrate and one of the film.", "interface_dipole_eV": "How far joining raises the film's levels against the substrate's, from where a common vacuum level puts them."}, "search": ["the learned potential PET-MAD, with D3's dispersion, relaxed 32 placings, and has a work of separation of 2.90 J/m² for this one", "MgTiO₃ ends, before relaxing and in one cell of its face, in O₂, MgTi at 0.4 Å, O₂ at 1.2 Å, MgTiO at 2.1 Å", "HfO₂ ends, before relaxing and in one cell of its face, in O₂, Hf₂ at 0.9 Å, O₂ at 1.8 Å, O₂ at 2.3 Å"], "other_endings": [], "bonding": "shortest distance across 1.79 Å (O–Ti, the film's atom first); contacts within 1.17 times their covalent radii and 0.7 Å of both atoms' shortest: O–Ti 3.6 per nm² at 1.79 Å, O–Mg 3.6 per nm² at 1.94 Å, Hf–O 7.3 per nm² at 2.06–2.15 Å", "structure": {"cell_A": [[5.045, 0.0, 0.0], [0.0, 5.446, 0.0], [0.0, 0.0, 50.4]], "symbols": "O O Ti Mg O O Mg Ti O O O O Ti Mg O O Mg Ti O O O O Ti Mg O O Mg Ti O O O O Ti Mg O O Mg Ti O O O O Ti Mg O O Mg Ti O O O O Hf Hf O O O O Hf Hf O O O O Hf Hf O O O O Hf Hf O O O O Hf Hf O O O O Hf Hf O O O O Hf Hf O O O O Hf Hf O O", "substrate_atoms": 50, "positions_from_the_learned_potential_A": [[4.34, 3.89, 6.76], [3.44, 1.09, 6.88], [4.86, 0.08, 7.28], [2.65, 2.95, 7.19], [1.06, 1.64, 7.75], [1.58, 4.52, 7.91], [0.07, 3.15, 8.65], [2.42, 0.56, 8.64], [4.2, 5.25, 9.01], [3.24, 2.48, 9.13], [1.81, 0.66, 10.39], [0.85, 3.35, 10.53], [2.54, 2.6, 10.82], [5.04, 5.29, 10.84], [3.51, 4.0, 11.56], [4.06, 1.43, 11.65], [2.52, 0.13, 12.38], [5.04, 2.84, 12.38], [1.68, 2.08, 12.67], [0.7, 4.78, 12.79], [4.35, 2.99, 14.11], [3.36, 0.24, 14.23], [0.0, 4.92, 14.51], [2.52, 2.19, 14.52], [0.98, 0.89, 15.24], [1.54, 3.77, 15.34], [0.0, 2.47, 16.07], [2.52, 5.18, 16.07], [4.2, 4.41, 16.36], [3.22, 1.67, 16.48], [1.83, 5.33, 17.8], [0.84, 2.58, 17.92], [2.52, 1.81, 18.21], [5.04, 4.52, 18.21], [3.51, 3.21, 18.94], [4.06, 0.66, 19.04], [2.54, 4.81, 19.76], [5.04, 2.06, 19.76], [1.67, 1.31, 20.04], [0.71, 3.99, 20.15], [4.33, 2.22, 21.5], [3.42, 4.92, 21.61], [0.06, 4.13, 21.87], [2.48, 1.44, 21.9], [1.0, 0.11, 22.52], [1.53, 3.02, 22.72], [4.93, 1.65, 23.44], [2.56, 4.46, 23.4], [4.31, 3.73, 23.87], [3.03, 0.96, 23.89], [3.2, 2.18, 43.64], [0.68, 3.12, 43.64], [2.31, 3.63, 42.64], [4.83, 1.67, 42.63], [1.07, 0.07, 41.88], [3.6, 5.23, 41.88], [1.16, 2.64, 41.23], [3.68, 2.66, 41.23], [4.91, 4.27, 40.45], [2.39, 1.03, 40.45], [4.3, 0.6, 39.53], [1.78, 4.7, 39.53], [1.8, 1.95, 38.7], [4.32, 3.35, 38.71], [2.4, 3.8, 37.79], [4.92, 1.5, 37.79], [3.62, 0.0, 36.92], [1.1, 5.3, 36.92], [3.64, 2.57, 36.43], [1.12, 2.73, 36.43], [4.86, 4.22, 35.56], [2.34, 1.08, 35.56], [0.42, 0.61, 34.64], [2.94, 4.69, 34.64], [2.94, 1.97, 33.83], [0.42, 3.33, 33.82], [2.34, 3.8, 32.91], [4.86, 1.5, 32.91], [1.12, 0.0, 32.04], [3.64, 5.3, 32.04], [1.1, 2.57, 31.55], [3.62, 2.73, 31.55], [4.92, 4.23, 30.68], [2.4, 1.07, 30.68], [4.29, 0.58, 29.71], [1.81, 4.67, 29.8], [1.8, 1.98, 28.96], [4.32, 3.32, 28.94], [2.43, 3.79, 28.05], [4.91, 1.5, 27.97], [3.64, 5.36, 26.99], [1.14, 5.35, 27.32], [3.62, 2.58, 26.61], [1.1, 2.76, 26.75], [5.02, 4.28, 25.82], [2.27, 1.08, 25.8], [0.36, 0.85, 25.15], [1.97, 4.4, 25.09]], "relaxed_positions_A": [[4.34, 3.89, 6.76], [3.44, 1.09, 6.88], [4.86, 0.08, 7.28], [2.65, 2.95, 7.19], [1.06, 1.64, 7.75], [1.58, 4.52, 7.91], [0.07, 3.15, 8.65], [2.42, 0.56, 8.64], [4.2, 5.25, 9.01], [3.24, 2.48, 9.13], [1.81, 0.66, 10.39], [0.85, 3.35, 10.53], [2.54, 2.6, 10.82], [5.04, 5.29, 10.84], [3.51, 4.0, 11.56], [4.06, 1.43, 11.65], [2.52, 0.13, 12.38], [5.04, 2.84, 12.38], [1.68, 2.08, 12.67], [0.7, 4.78, 12.79], [4.35, 2.99, 14.11], [3.36, 0.24, 14.23], [0.0, 4.92, 14.51], [2.52, 2.19, 14.52], [0.98, 0.89, 15.24], [1.54, 3.77, 15.34], [0.0, 2.47, 16.07], [2.52, 5.18, 16.07], [4.2, 4.41, 16.36], [3.22, 1.67, 16.48], [1.83, 5.33, 17.8], [0.84, 2.58, 17.92], [2.52, 1.81, 18.21], [5.04, 4.52, 18.21], [3.51, 3.21, 18.94], [4.06, 0.66, 19.04], [2.54, 4.81, 19.77], [5.04, 2.06, 19.77], [1.67, 1.31, 20.05], [0.71, 3.99, 20.16], [4.33, 2.23, 21.51], [3.42, 4.92, 21.62], [0.06, 4.14, 21.88], [2.48, 1.45, 21.91], [1.0, 0.12, 22.54], [1.53, 3.03, 22.73], [4.93, 1.64, 23.46], [2.56, 4.47, 23.42], [4.3, 3.73, 23.88], [3.04, 0.96, 23.9], [3.2, 2.19, 43.65], [0.68, 3.13, 43.64], [2.31, 3.64, 42.64], [4.83, 1.68, 42.64], [1.07, 0.07, 41.89], [3.6, 5.24, 41.89], [1.16, 2.64, 41.24], [3.68, 2.67, 41.24], [4.91, 4.28, 40.46], [2.39, 1.03, 40.46], [4.3, 0.6, 39.54], [1.78, 4.71, 39.54], [1.8, 1.96, 38.71], [4.32, 3.35, 38.71], [2.4, 3.81, 37.8], [4.92, 1.51, 37.8], [3.62, 0.01, 36.92], [1.1, 5.3, 36.92], [3.64, 2.58, 36.44], [1.12, 2.73, 36.44], [4.86, 4.23, 35.57], [2.34, 1.08, 35.57], [0.42, 0.62, 34.65], [2.94, 4.7, 34.65], [2.94, 1.97, 33.83], [0.42, 3.34, 33.83], [2.34, 3.81, 32.92], [4.86, 1.51, 32.92], [1.12, 0.01, 32.04], [3.64, 5.31, 32.05], [1.1, 2.58, 31.56], [3.62, 2.73, 31.56], [4.92, 4.23, 30.69], [2.4, 1.08, 30.69], [4.29, 0.59, 29.71], [1.81, 4.67, 29.81], [1.8, 1.98, 28.97], [4.32, 3.33, 28.95], [2.43, 3.8, 28.07], [4.91, 1.5, 27.99], [3.64, 5.37, 27.0], [1.14, 5.36, 27.33], [3.62, 2.59, 26.61], [1.1, 2.77, 26.75], [5.01, 4.28, 25.83], [2.27, 1.09, 25.82], [0.36, 0.85, 25.16], [1.97, 4.4, 25.11]], "largest_force_eV_per_A": 0.014}, "run_times": ["structure search with the learned potential PET-MAD and D3 (98 atoms): 312 s on 16 vCPUs (AMD EPYC).", "r²SCAN+rVV10 potentials and edges of a bulk crystal in our DFT code, 2 runs (10 to 24 atoms): 5 to 12 s each on 16 vCPUs (AMD EPYC, Intel Xeon).", "HSE06 band edges of a bulk crystal in our DFT code (10 atoms): 7 s on 16 vCPUs (AMD EPYC).", "HSE06 band edges of a bulk crystal in our DFT code (24 atoms): 25 s on 60 vCPUs (AMD EPYC).", "r²SCAN+rVV10 relaxation of a slab in our DFT code, 3 runs (48 to 98 atoms): 55 to 295 s each on 16 vCPUs (Intel Xeon).", "r²SCAN+rVV10 single point of a slab in our DFT code, 3 runs (48 to 98 atoms): 19 to 101 s each on 16 vCPUs (AMD EPYC)."]}